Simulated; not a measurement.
{"reaction": "HfCpCl3 + SiF(OH)(OSiH3)2 → Hf(OSiF(OSiH3)2)CpCl2 + HCl", "site": "SiF(OH)(OSiH3)2 stands for a silanol beside a fluoride. The surface is silica.", "what": "Exchange. It breaks Hf–Cl and H–O, and makes Hf–O and H–Cl.", "abbreviations": {"Cp": "cyclopentadienyl, C5H5"}, "about": "In area-selective deposition, unwanted growth often starts at a few sites or flaws of the surface that should stay bare. This is one first reaction at such a site, of a precursor, a fragment of one, an inhibitor, a co-reactant or a by-product. The second reactant is a small molecule that stands for one site of a surface, and its other groups only cap the bonds that would go on into the solid. It's free in the gas, so it lacks the solid's stiffness, crowding and neighbouring sites, and a cap that bends round and binds can set a value or a trend. Each molecule is taken as a monomer, though some dimerise, as many of Al's do. The entropies and rates are those of two free molecules, so they don't give a chance of sticking to a surface. The reaction was listed by rule, so the same pair may react faster in another way, and its molecules may never have been made. A complex may be held by a cap, and needn't be the lowest. Formulas show which atoms were joined at the start, and no multiple bonds.", "method": {"program": "PySCF 2.15.1, in Gaussian basis sets with density fitting. Elements beyond Kr have scalar-relativistic core potentials, and lighter ones no relativity.", "search": "The learned potential OrbMol-v2 searched each molecule's shapes, conformers and spins. It sought the path from random guesses with the bonds half made, and by drawing the free molecules together, and followed each saddle down on both sides. Isomers of one complex are taken to interconvert freely.", "structures": "The lowest few forms of each molecule and the lowest path's saddles were relaxed in ωB97X-D3(BJ), in def2-TZVP with def2-SVP on C and H. So were that path's intermediates, and the reactants' complex and the deepest one where the potential binds them by over 34 kJ/mol, in one whole spin. That functional also gave the harmonic vibrations (by finite differences), the dipoles, the Mayer bond orders and the Hirshfeld charges, whose free atoms are spherical, spin-restricted Hartree–Fock ones.", "energies": "Single points on those structures in def2-TZVPD, with no counterpoise correction. ωB97M-V is the main method, and each molecule has the spin that is lowest in it. Open shells are unrestricted, and so is a singlet saddle, pair's complex or molecule with a partly filled d shell, where ωB97X-D3(BJ) finds that lower. Those states were tested for stability only in that functional, from which the others start. The d⁰ molecules of Cr, Ru and Os were tested too, unless a doubt says otherwise, but are taken as open shells only where all four functionals prefer that by 8 kJ/mol or more, since exact exchange favours it. Other singlet molecules are restricted and untested. r²SCAN has no exact exchange, and usually puts barriers too low. Spin–orbit coupling is left out, but for the levels of free O, OH and halogen atoms, which are from separate first-order PBE0 runs in our DFT code.", "thermal_terms": "Ideal gases at 1 bar, of rigid rotors with unscaled harmonic vibrations, each in one conformer. The entropy of modes under about 100 cm⁻¹ is damped by Grimme's formula. All the methods share these terms.", "rates": "Transition-state theory from the free reactants over each saddle, with Eckart's tunnelling. That is in series with their meeting, as hard spheres 5 Å across, and with the products' parting, by detailed balance with such a meeting (or for a single product, with its falling apart at kT/h). They're forward rates, in the limit of high pressure, with any complex in a steady state. An error of 10 kJ/mol changes one eightfold at 300 °C. The shared entropies' error can be tenfold too, and isn't in the spread."}, "known_errors": ["Against measurements on small molecules, ωB97M-V missed three of our five marks. Its reaction enthalpies are off by 7 kJ/mol on average (8%) in 27 cases with no transition metal, which passed, and by 20 (24%) in 14 with one, which missed. Its 16 rates of abstraction are off threefold on average, which passed. Its 12 other rates are off twentyfold, and their changes between like cases by 106%, which missed. The worst are its only two of transition metals: Ti(NMe2)4 with NH3 is ten million times too slow, for no known reason, and Fe(CO)4 with H2, which changes spin, 20,000 times too fast. Its 20 activation energies are off by 7 kJ/mol (42%), which missed. In that order CCSD(T), which lacks that Ti case, is off by 6%, 16%, elevenfold, eightfold and 21%. Four more cases have no calculated rate. Nearly all the rates are of silanes and germanes, and none is of Mo, W, Ru, Rh or Ir, nor of an exchange between centres, a silylation, an addition to an oxo or a transfer of O.", "In 47 random cases with a rate, most of them small, a separate search from other random starts gave one over ten times higher in 1 (2%), by 300,000 times, and over ten times lower in 2.", "DFT refines only the potential's lowest saddle for a stage, unless that fails. ", "No site's model was checked against a measurement on a surface. So a small difference between two sites may be chance."], "molecules": {"HfCpCl3": {"spin": "singlet", "reacting_bonds": ["Hf–Cl 2.35 Å, order 1.10"], "charges_e": ["Hf +0.56"], "dipole_D": 4.32, "symmetry_number": 1}, "SiF(OH)(OSiH3)2": {"spin": "singlet", "reacting_bonds": ["H–O 0.96 Å, order 0.93"], "dipole_D": 1.27, "symmetry_number": 1}, "Hf(OSiF(OSiH3)2)CpCl2": {"spin": "singlet", "reacting_bonds": ["Hf–O 1.95 Å, order 0.96"], "charges_e": ["Hf +0.64"], "dipole_D": 2.56, "symmetry_number": 1}, "HCl": {"spin": "singlet", "reacting_bonds": ["H–Cl 1.28 Å, order 0.99"], "dipole_D": 1.26, "symmetry_number": 1}}, "reaction_enthalpy_at_298_K_kJ_mol": {"ωB97M-V": -10.3, "PW6B95-D3(BJ)": -10.6, "PBE0-D3(BJ)": -4.4, "r²SCAN-D4": -5.5, "range": "6.2 kJ/mol, of values near zero", "signs": "agree"}, "of_which_zero_point_kJ_mol": -8.9, "reaction_entropy_at_298_K_J_mol_K": -60.2, "ωB97M-V_reaction_free_energy_at_1_bar_kJ_mol": {"100 °C": 12.8, "200 °C": 19.8, "300 °C": 26.9, "400 °C": 34.0}, "paths": [{"whole_spin": "singlet", "tries": 224, "path": "The lowest found. A lower one may exist.", "stages": [{"saddle_between": "the reactants' complex and the products' complex, by descents on the potential, whose saddle is like this one", "imaginary_mode_cm-1": "325i", "enthalpy_over_the_free_reactants_at_298_K_kJ_mol": {"ωB97M-V": -10.7, "PW6B95-D3(BJ)": -13.6, "PBE0-D3(BJ)": -9.7, "r²SCAN-D4": -10.2, "range": "3.9 kJ/mol, 35% of their mean size", "signs": "agree"}, "of_which_zero_point_kJ_mol": -5.4, "entropy_at_298_K_J_mol_K": -238.2, "parting": ["Hf–Cl 2.80 Å, order 0.45", "H–O 1.42 Å, order 0.18"], "forming": ["Hf–O 2.06 Å, order 0.69", "H–Cl 1.40 Å, order 0.71"], "charge_on_the_first_reactants_atoms_e": 0.18, "structure_Å": "Hf 0.00 0.00 0.00; C -0.94 -1.84 -1.36; H -0.24 -2.53 -1.84; C -1.49 -1.99 -0.06; H -1.28 -2.80 0.64; C -2.31 -0.86 0.20; H -2.85 -0.66 1.12; C -2.28 -0.03 -0.95; H -2.79 0.93 -1.06; C -1.43 -0.63 -1.91; H -1.16 -0.22 -2.88; Cl 0.72 -0.77 2.12; Cl -1.18 2.02 1.54; Cl 1.99 -0.62 -1.16; O 0.23 1.91 -0.74; H -0.52 2.40 0.36; Si 1.08 2.60 -1.95; F 0.47 4.05 -2.16; O 0.89 1.78 -3.32; Si 1.74 0.80 -4.33; H 1.67 1.39 -5.69; H 3.15 0.68 -3.90; H 1.08 -0.53 -4.35; O 2.63 2.75 -1.55; Si 3.64 2.33 -0.32; H 4.60 1.31 -0.79; H 2.85 1.81 0.82; H 4.37 3.55 0.10"}], "lowest_complexes_found": [{"what": "the reactants' complex", "enthalpy_over_the_free_reactants_at_298_K_kJ_mol": {"ωB97M-V": -60.5, "PW6B95-D3(BJ)": -62.8, "PBE0-D3(BJ)": -53.1, "r²SCAN-D4": -49.5, "range": "13.3 kJ/mol, 24% of their mean size", "signs": "agree"}, "entropy_at_298_K_J_mol_K": -233.1, "parting": ["Hf–Cl 2.43 Å, order 0.91", "H–O 0.97 Å, order 0.86"], "forming": ["Hf–O 2.31 Å, order 0.35", "H–Cl 2.33 Å, order 0.07"], "charge_on_the_first_reactants_atoms_e": -0.04}]}], "rates": {"°C": [100, 200, 300, 400], "log10_rate_constant_cm3_per_molecule_and_s": {"ωB97M-V": [-17.4, -17.5, -17.5, -17.5], "PW6B95-D3(BJ)": [-16.9, -17.1, -17.2, -17.3], "PBE0-D3(BJ)": [-17.5, -17.6, -17.6, -17.6], "r²SCAN-D4": [-17.4, -17.5, -17.5, -17.5], "range": [0.6, 0.5, 0.4, 0.3]}, "ωB97M-V_log10_chance_per_collision": [-7.7, -7.8, -7.9, -7.9], "ωB97M-V_limited_at_300_°C_by": "a saddle", "ωB97M-V_tunnelling_factor_at_the_highest_saddle": [1.0, 1.0, 1.0, 1.0]}, "doubts": ["Some of these results are doubtful; see the notes after them."], "notes_on_the_results": {"doubts": ["Its highest saddle lies below the free reactants in electronic energy, where transition-state theory overstates the rate. No barrier was sought on the way into the complex before it."]}, "run_times": ["search over shapes, conformers and spins, with the learned potential OrbMol-v2, 3 runs (2 to 14 atoms): 10 to 97 s each on 4 vCPUs (AMD EPYC).", "ωB97X-D3(BJ) relaxations and vibrations, and single points in four functionals, in PySCF, 2 runs (14 atoms): 922 to 1,043 s each on 8 vCPUs (AMD EPYC).", "search over shapes, conformers and spins, with the learned potential OrbMol-v2 (26 atoms): 205 s on 16 vCPUs (AMD EPYC).", "ωB97X-D3(BJ) relaxations and vibrations, and single points in four functionals, in PySCF (26 atoms): 4,725 s on 32 vCPUs (AMD EPYC).", "ωB97X-D3(BJ) relaxations and vibrations, and single points in four functionals, in PySCF (2 atoms): 8 s on 4 vCPUs (AMD EPYC).", "search for a reaction's path, with the learned potential OrbMol-v2, 2 runs (28 atoms): 1,154 to 1,722 s each on 16 vCPUs (AMD EPYC).", "ωB97X-D3(BJ) saddle search and vibrations, and single points in four functionals, in PySCF (28 atoms): 3,792 s on 32 vCPUs (AMD EPYC).", "ωB97X-D3(BJ) relaxation of a complex, its vibrations, and single points in four functionals, in PySCF (28 atoms): 4,602 s on 32 vCPUs (AMD EPYC)."]}